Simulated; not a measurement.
{"formula": "Fr3GaF6", "space_group": "Fm-3m", "property": "Bader charges", "method": {"name": "r²SCAN, with Bader's analysis of the density", "program": "our DFT code", "known_error": "In our tests on over 100 crystals, our DFT code's and VASP's mean charges of an element differed by 0.01 e in the median, and by about 0.3 e at most, in perchlorates, where our DFT code's match a calculation with all the electrons."}, "notes": ["A Bader charge is not an oxidation state: in a salt it's usually smaller, and in an alloy it also counts how the atoms share the space.", "Our own script averages the atoms' charges, and gives any maximum of the density on a bond between two like atoms of a non-metal or metalloid to those atoms.", "The values leave out spin–orbit coupling.", "The remaining notes are on the crystal's structure and ground state.", "Nearly all the compounds of Fr from which the hull is built are copies of like elements' compounds, so a missing competing phase is likelier than usual.", "The gap of a halide in r²SCAN is typically 25 to 35% too narrow, by our tests.", "With spin–orbit coupling a gap in r²SCAN is usually too narrow, so it needn't be nearer the real one than the gap without."], "structure": {"cell": {"a": 9.564}, "sites": [["Fr", "4a", 0, 0, 0], ["Fr", "8c", 0.25, 0.25, 0.25], ["Ga", "4b", 0.5, 0.5, 0.5], ["F", "24e", 0.301, 0, 0]], "relaxed_in": "r²SCAN", "starting_structure": "a guess, made by putting other elements into another crystal's structure, with its cell estimated from like compounds, by learned potentials and a fit to DFT's volumes"}, "values": {"mean_charges_e": {"Fr": 0.93, "Ga": 2.18, "F": -0.83}, "mean_basin_volumes_Å3": {"Fr": 38.9, "Ga": 6.5, "F": 15.9}}, "ground_state": {"method": "r²SCAN", "program": "our DFT code", "energy_above_hull_meV_per_atom": 0, "magnetic_order": "none"}, "run_times": {"this_property": ["Our DFT code, r²SCAN single point with Bader charges (10 atoms, 6×6×6 k-mesh): 18 s on 4 vCPUs (Intel Xeon)."]}}